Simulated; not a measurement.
{"title": "Ordered monolayers of R–COOH (R = benzyl) on bare Mo(110)", "method": "Plane-wave PAW DFT in VASP 6.6.1, at 0 K with no vibrations. rev-vdW-DF2 relaxed the structures, and r²SCAN+rVV10, optB88-vdW and BEEF-vdW are single points on those. The three vdW-DFs use VASP's recommended PAW datasets at 500 eV, and r²SCAN+rVV10 harder ones at 600 eV. The single points have real-space projectors, a dipole correction and on a metal a finer mesh of k-points than the relaxations. Smearing is Gaussian, of 0.15 eV on a metal and otherwise 0.03, and energies are extrapolated to none. At each density, rigid molecules with extended chains were packed from random starts, the learned potential PET-MAD-S with D3 relaxed and varied the best of those, and DFT relaxed the lowest few. The free molecule is the lowest of up to four conformers, with its chain extended. A second search on the potential began from the lowest arrangements of the heads and their protons that it had found with ethyl tails. Where a layer seemed to lie too high it had a further start, which was built from a like layer with another tail or on a like face, or came from a longer search on the potential. Further searches started with a ring lying flat on the face, and at each density also with an upright molecule beside it. That one had to stay bound to the face.", "known_errors": "This kind of calculation missed our marks against measured monolayers, each of which was compared at its measured density, or else at the one with the lowest energy per molecule. For 33 layers the change of work function was off by 0.5 to 0.6 eV (69 to 87%, by the functional), mostly too negative, which is about as poor as guessing one value. Only 8 of those were measured from a clean face, and there rev-vdW-DF2 was off by 0.4 eV (56%). The tilts of 22 were off by 23° (109%), mostly too large. The thicknesses of 13 were off by 18%, and the densities of 18 by 19%, both mostly too small. The energies are unchecked. A second, harder search of 55 random layers found a packing over 0.1 eV lower for 3 of them, by up to 0.3 eV (16%). It moved their changes of work function, which depend strongly on the packing, by about 0.14 eV (12%) on average, and by up to 1.6 eV. Finer k-points moved 16 layers' energies by at most 0.02 eV (0.3% on average). The layer is a perfect crystal with at most three molecules in its cell, on a flat face. So small a cell can space the heads unevenly, which overstates a layer's crowding. A real layer has disordered chains, domains and pinholes, and may rebuild the face, as thiolates do on Cu, Ag and Au by binding adatoms. The search started from the stated form of the head, with acidic protons free to move, so another form may be lower. No barrier to forming the layer, or to its falling apart, was calculated. The energies leave out the entropy that a gas loses on binding, and any solvent, so they don't by themselves say which density forms. ", "face": {"name": "bare Mo(110)", "made": "The slab was cut from the bulk crystal, with 4 atomic layers. The lowest 2 are held at the bulk's places. It keeps the lattice constants of r²SCAN+rVV10, and was relaxed again in each layer's own cell."}, "molecule": {"formula": "C₈H₈O₂", "smiles": "OC(=O)Cc1ccccc1", "R": "benzyl"}, "equation": "R–COOH → RCOO* + ½ H₂", "notation": "* marks what is on the face, and a negative energy is downhill from the clean face and the gas. A tilt is from the face's normal, and the thickness runs from the clean face's highest atom to each molecule's highest, both other than H, and is averaged over the cell's molecules. The change of work function is that of the vacuum level over the face, against that under the slab.", "layers": [{"molecules_per_nm²": 4.77, "area_per_molecule_Å²": 21.0, "molecules_in_the_cell": 2, "k_points": "5×9", "energy_of_the_equation_per_molecule_eV": {"rev-vdW-DF2": -2.67, "r²SCAN+rVV10": -2.85, "optB88-vdW": -2.85, "BEEF-vdW": -1.95}, "energy_per_area_in_rev-vdW-DF2_eV_per_nm²": -12.7, "change_of_work_function_eV": {"rev-vdW-DF2": -0.71, "r²SCAN+rVV10": -0.73, "optB88-vdW": -0.65, "BEEF-vdW": -0.53}, "work_function_of_the_clean_slab_eV": {"rev-vdW-DF2": 4.82, "r²SCAN+rVV10": 4.75, "optB88-vdW": 4.84, "BEEF-vdW": 4.78}, "tilt_of_each_tail_degrees": [22, 22], "thickness_Å": 7.2, "each_molecule's_bonds_to_the_face_Å": ["O–Mo 2.14, O–Mo 2.18, O–Mo 2.20, O–Mo 2.22, C–Mo 2.33, C–Mo 2.55", "O–Mo 2.15, O–Mo 2.18, O–Mo 2.20, O–Mo 2.20, C–Mo 2.34, C–Mo 2.54"], "packings_relaxed_with_the_potential": 234, "DFT's_other_packings_above_it_eV_per_molecule": [0.0, 0.13], "notes_on_the_results": {"doubts": ["A carboxylate has bent over, and binds through its carbon too, with two single C–O bonds. Its dipole is unlike the upright form's."]}}, {"molecules_per_nm²": 4.09, "area_per_molecule_Å²": 24.5, "molecules_in_the_cell": 2, "k_points": "5×8", "energy_of_the_equation_per_molecule_eV": {"rev-vdW-DF2": -2.7, "r²SCAN+rVV10": -2.85, "optB88-vdW": -2.87, "BEEF-vdW": -2.09}, "energy_per_area_in_rev-vdW-DF2_eV_per_nm²": -11.0, "change_of_work_function_eV": {"rev-vdW-DF2": -0.71, "r²SCAN+rVV10": -0.73, "optB88-vdW": -0.65, "BEEF-vdW": -0.53}, "work_function_of_the_clean_slab_eV": {"rev-vdW-DF2": 4.84, "r²SCAN+rVV10": 4.77, "optB88-vdW": 4.85, "BEEF-vdW": 4.79}, "tilt_of_each_tail_degrees": [24, 35], "thickness_Å": 7.0, "each_molecule's_bonds_to_the_face_Å": ["O–Mo 2.14, O–Mo 2.18, O–Mo 2.21, O–Mo 2.24, C–Mo 2.31, C–Mo 2.51", "O–Mo 2.15, O–Mo 2.16, O–Mo 2.17, O–Mo 2.18, C–Mo 2.30, C–Mo 2.61"], "packings_relaxed_with_the_potential": 238, "DFT's_other_packings_above_it_eV_per_molecule": [0.05, 0.19, 0.19], "notes_on_the_results": {"doubts": ["A carboxylate has bent over, and binds through its carbon too, with two single C–O bonds. Its dipole is unlike the upright form's."]}}, {"molecules_per_nm²": 3.58, "area_per_molecule_Å²": 28.0, "molecules_in_the_cell": 2, "k_points": "6×5", "energy_of_the_equation_per_molecule_eV": {"rev-vdW-DF2": -3.04, "r²SCAN+rVV10": -3.29, "optB88-vdW": -3.1, "BEEF-vdW": -2.14}, "energy_per_area_in_rev-vdW-DF2_eV_per_nm²": -10.9, "change_of_work_function_eV": {"rev-vdW-DF2": -0.87, "r²SCAN+rVV10": -0.95, "optB88-vdW": -0.83, "BEEF-vdW": -0.71}, "work_function_of_the_clean_slab_eV": {"rev-vdW-DF2": 4.82, "r²SCAN+rVV10": 4.75, "optB88-vdW": 4.84, "BEEF-vdW": 4.78}, "tilt_of_each_tail_degrees": [103, 67], "thickness_Å": 4.9, "each_molecule's_bonds_to_the_face_Å": ["C–Mo 2.17, O–Mo 2.20, C–Mo 2.21, O–Mo 2.28, C–Mo 2.34, O–Mo 2.35, C–Mo 2.36, C–Mo 2.42, C–Mo 2.52, C–Mo 2.52, C–Mo 2.53, C–Mo 2.63, C–Mo 2.76", "O–Mo 2.16, O–Mo 2.18"], "packings_relaxed_with_the_potential": 238, "DFT's_other_packings_above_it_eV_per_molecule": [0.0], "doubts": ["Some of these results are doubtful; see the notes after them."], "notes_on_the_results": {"doubts": ["A ring has leant over, and binds the metal through its own carbons, so its values are unlike an upright layer's, which in BEEF-vdW is often the lower."]}}], "between_the_densities": {"molecules_per_nm²_with_the_lowest_energy_per_molecule": {"rev-vdW-DF2": 3.58, "r²SCAN+rVV10": 3.58, "optB88-vdW": 3.58, "BEEF-vdW": 3.58}, "one_density_is_within_0.05_eV_of_the_lowest_in_every_method": true, "energy_of_each_added_molecule_eV": {"from 3.58 to 4.09 per nm²": {"rev-vdW-DF2": -0.3, "r²SCAN+rVV10": 0.2, "optB88-vdW": -1.2, "BEEF-vdW": -1.7}, "from 4.09 to 4.77 per nm²": {"rev-vdW-DF2": -2.5, "r²SCAN+rVV10": -2.8, "optB88-vdW": -2.8, "BEEF-vdW": -1.1}}, "note": "An added molecule's energy is a small difference between two layers, which magnifies their errors several times."}, "structure_of_one_layer": {"molecules_per_nm²": 4.77, "cell_Å": [[5.446, 7.701, 0.0], [-3.63, 2.567, 0.0], [0.0, 0.0, 36.0]], "atoms_Å": ["Mo 0.91 1.28 1.00 held", "Mo 1.82 2.57 3.22 held", "Mo 2.74 3.87 5.44", "Mo 3.61 5.08 7.80", "Mo 0.00 3.85 1.00 held", "Mo 0.91 5.13 3.22 held", "Mo 1.81 6.41 5.48", "Mo 2.67 7.72 7.57", "Mo 2.72 3.85 1.00 held", "Mo 3.63 5.13 3.22 held", "Mo 4.53 6.41 5.44", "Mo 0.01 -0.01 7.58", "Mo 1.82 6.42 1.00 held", "Mo 2.72 7.70 3.22 held", "Mo -1.80 1.30 5.44", "Mo -0.93 2.52 7.81", "Mo 4.54 6.42 1.00 held", "Mo 0.00 0.00 3.22 held", "Mo 0.90 1.28 5.48", "Mo 1.76 2.59 7.57", "Mo -1.82 1.28 1.00 held", "Mo -0.91 2.57 3.22 held", "Mo -0.01 3.85 5.44", "Mo 0.92 5.13 7.57", "O -3.94 3.75 9.42", "C -2.83 4.55 9.60", "O -1.62 3.95 9.32", "C -2.78 5.48 10.79", "C -2.69 4.83 12.16", "C -2.79 5.69 13.27", "C -2.71 5.21 14.57", "C -2.54 3.84 14.79", "C -2.44 2.98 13.70", "C -2.51 3.47 12.39", "H -3.66 6.14 10.76", "H -1.90 6.13 10.64", "H -2.94 6.76 13.09", "H -2.80 5.90 15.41", "H -2.48 3.45 15.81", "H -2.29 1.91 13.87", "H -2.41 2.78 11.55", "O 2.90 6.51 9.32", "C 1.68 7.09 9.60", "O 0.58 6.29 9.41", "C 1.72 8.02 10.79", "C 1.84 7.36 12.14", "C 3.06 7.39 12.82", "C 3.16 6.92 14.13", "C 2.03 6.42 14.78", "C 0.81 6.38 14.11", "C 0.72 6.84 12.79", "H 0.81 8.65 10.76", "H 2.59 8.68 10.62", "H 3.95 7.81 12.33", "H 4.13 6.95 14.64", "H 2.11 6.07 15.81", "H -0.08 5.99 14.61", "H -0.25 6.83 12.29"]}, "run_times": ["rev-vdW-DF2 relaxation of a molecule in VASP, with the learned potential PET-MAD-S choosing the steps, 2 runs (18 atoms): 328 to 359 s each on 32 vCPUs (AMD EPYC).", "single points of a molecule in VASP, in rev-vdW-DF2, optB88-vdW, BEEF-vdW (18 atoms): 261 s on 32 vCPUs (Intel Xeon).", "single points of a molecule in VASP, in r²SCAN+rVV10 (18 atoms): 386 s on 32 vCPUs (AMD EPYC).", "rev-vdW-DF2 relaxation of a molecule in VASP, with the learned potential PET-MAD-S choosing the steps (2 atoms): 160 s on 8 vCPUs (AMD EPYC).", "single points of a molecule in VASP, in rev-vdW-DF2, optB88-vdW, BEEF-vdW (2 atoms): 206 s on 8 vCPUs (AMD EPYC).", "single points of a molecule in VASP, in r²SCAN+rVV10 (2 atoms): 183 s on 8 vCPUs (AMD EPYC).", "search over packings with the learned potential PET-MAD-S and D3, 15 runs (44 to 66 atoms): 265 to 1,051 s each on 32 vCPUs (AMD EPYC, Intel Xeon).", "rev-vdW-DF2 relaxation in VASP, with the learned potential PET-MAD-S choosing the steps, 9 runs (58 to 66 atoms): 1,082 to 6,259 s each on 32 vCPUs (AMD EPYC).", "rev-vdW-DF2 relaxation in VASP, with the learned potential PET-MAD-S choosing the steps, 16 runs (16 to 33 atoms): 856 to 3,327 s each on 16 vCPUs (AMD EPYC, Intel Xeon).", "single points in VASP, in rev-vdW-DF2, optB88-vdW, BEEF-vdW, 7 runs (58 to 66 atoms): 1,739 to 5,299 s each on 32 vCPUs (AMD EPYC, Intel Xeon).", "single points in VASP, in rev-vdW-DF2, optB88-vdW, BEEF-vdW, 7 runs (24 to 32 atoms): 2,749 to 4,580 s each on 16 vCPUs (AMD EPYC).", "single points in VASP, in r²SCAN+rVV10, 6 runs (24 to 66 atoms): 3,915 to 8,107 s each on 32 vCPUs (AMD EPYC, Intel Xeon).", "single points in VASP, in rev-vdW-DF2, with spin, 3 runs (58 to 66 atoms): 1,158 to 1,460 s each on 32 vCPUs (AMD EPYC).", "search over packings with the learned potential PET-MAD-S and D3, 7 runs (26 to 33 atoms): 124 to 254 s each on 16 vCPUs (AMD EPYC, Intel Xeon)."]}